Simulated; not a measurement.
{"formula": "Zr3PoCl7", "space_group": "P1", "property": "magnetic ground state among collinear orders", "method": {"name": "r²SCAN+rVV10", "program": "dft", "known_error": "On insulators without a U in our tests, it told rightly whether a magnet has a net moment or is an antiferromagnet in 124 of 135, missed measured ordered moments by 0.4 μB on average, and gave an order to 9 of 22 that really have none."}, "notes": ["The moments are spins alone, and a site's is that within a sphere whose radius is about 0.4 of its atom's shortest bond.", "A label such as Zr1 counts that element's sites, in the structure's order.", "The values with spin–orbit coupling rest on a further run, with no atom moved and the spins started along c. All the others leave it out.", "Nearly all the compounds of Po from which the hull is built are copies of like elements' compounds, so a missing competing phase is likelier than usual.", "Without a U, the gap in r²SCAN+rVV10 of a compound with moments on an open d shell can be several times too narrow."], "caution": "Some of these results are doubtful; see the notes after them.", "values": {"magnetic_order": "antiferromagnetic", "kind_of_order_is_decided_in_this_method": true, "net_moment_μB_per_formula_unit": 0.0, "site_moments_μB": {"Zr1": [0.06, -0.06], "Zr2": [0.05, -0.05], "Zr3": [0.43, -0.43]}, "with_spin_orbit": {"sizes_of_spin_moments_μB": {"Zr": {"from": 0.06, "to": 0.43}}}, "without_it_on_the_same_k_points": {"sizes_of_spin_moments_μB": {"Zr": {"from": 0.05, "to": 0.43}}}, "list_of_orders": [{"order": "spins opposed in all of the Zr–Zr pairs at 3.99 Å, half at 6.28 Å, all at 6.82 Å and 2/3 at 7.24 Å", "energy_meV_per_magnetic_atom": -16.7}, {"order": "spins opposed in none of the Zr–Zr pairs at 3.99 Å, all at 6.28 Å, all at 6.82 Å and 2/3 at 7.24 Å", "energy_meV_per_magnetic_atom": -14.5}, {"order": "parallel spins with another filling of the orbitals", "energy_meV_per_magnetic_atom": -9.5}, {"order": "parallel spins", "energy_meV_per_magnetic_atom": 0}]}, "structure": {"cell": {"a": 6.835, "b": 7.227, "c": 7.234, "alpha": 61.1, "beta": 88.53, "gamma": 88.69}, "sites": [["Zr", "1a", 0, 0, 0], ["Zr", "1a", 0.0004, 0.4542, 0.5444], ["Zr", "1a", 0.9914, 0.444, 0.9912], ["Po", "1a", 0.3264, 0.2872, 0.8289], ["Cl", "1a", 0.1876, 0.801, 0.3448], ["Cl", "1a", 0.1904, 0.3072, 0.3296], ["Cl", "1a", 0.1898, 0.7844, 0.8539], ["Cl", "1a", 0.7611, 0.1359, 0.1802], ["Cl", "1a", 0.7638, 0.6344, 0.6821], ["Cl", "1a", 0.7839, 0.6366, 0.1829], ["Cl", "1a", 0.789, 0.1299, 0.6764]], "relaxed_in": "r²SCAN+rVV10", "starting_structure": "a guess, made by putting other elements into another crystal's structure, with its cell estimated from like compounds, by learned potentials and a fit to DFT's volumes"}, "ground_state": {"method": "r²SCAN+rVV10", "program": "dft", "energy_above_hull_meV_per_atom": 14}, "notes_on_the_results": {"notes": ["By their coarse meshes of k-points, the list's energies can be several meV off.", "The crystal's structure is within 0.1 Å of space group Cm.", "The crystal's relaxation began in space group P3m1 with 11 atoms in the primitive cell, and didn't keep that symmetry.", "Spins are opposed in all of the Zr3–Zr3 pairs at 6.83 Å and in half at 7.23 Å. The spins form alternating (101) layers, 4.7 Å apart.", "This is the lowest state found from seven collinear starts. The list's distances and energies, per magnetic atom, are from rougher runs with fewer k-points, on the structure relaxed from parallel spins. The order that ends lowest has all at 6.82 Å and 2/3 at 7.24 Å opposed. With the two compared states relaxed and with the full k-points, this state lies 23 meV per magnetic atom below parallel spins. The list leaves out further states, from +3.3 up. The atoms that count as magnetic here are 1/3 of the Zr."]}}